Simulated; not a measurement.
{"material": "amorphous Si₅₁La₄₁Al₈ oxynitride with 9% N", "family": "silicate, aluminate and oxynitride glasses", "design": {"Al": 8, "Mg": 0, "Sr": 0, "La": 41, "Y": 0, "Sc": 0, "Ta": 0, "Ti": 0, "nitrogen": 9}, "nominal_atomic_percent": {"Si": 19.03, "La": 15.3, "Al": 2.99, "O": 57.04, "N": 5.64}, "method": "One small cell of this glass, which a learned potential quenched from the melt. r²SCAN in the DFT code relaxed the atoms without spin, in a cell whose volume the potential had set, and HSE06 was run on the result. A gap lies between a cell's highest filled and lowest empty levels at Γ, so tail and defect states count. The formation energy is from the elements' crystals and O₂ and N₂ molecules, with no correction. The quench is many orders of magnitude faster than any real melt's, and the glass has no hydrogen or pores, so a deposited film may be denser or lighter. This composition may crystallise, unmix or lose nitrogen when it is really melted.", "check_against_measurements": "None of these values has been checked against measurements.", "atoms_in_the_cell": {"Al": 2, "La": 13, "N": 5, "O": 47, "Si": 16}, "shows_crystalline_order": false, "formation_energy_ev_per_atom": -3.097, "r2scan_gap_ev": 3.305, "hse06_gap_ev": 4.46, "relaxation": {"converged": true, "steps": 20, "energy_change_ev": -0.242, "largest_force_left_ev_per_angstrom": 0.039}, "structure_from_the_learned_potential": {"cubic_cell_side_angstrom": 10.643, "positions_angstrom": {"Al": [[2.004, 7.92, 4.932], [4.656, 9.482, 6.054]], "La": [[0.055, 5.175, 4.412], [1.926, 0.69, 4.622], [2.76, 6.743, 1.383], [7.326, 0.131, 7.843], [9.222, 1.825, 2.561], [0.408, 1.662, 9.11], [10.417, 8.491, 7.361], [4.846, 9.51, 9.879], [6.742, 6.494, 3.705], [4.56, 2.773, 9.894], [7.038, 4.171, 6.716], [10.01, 8.631, 2.985], [9.292, 5.924, 0.374]], "N": [[5.419, 8.786, 7.554], [9.478, 3.969, 9.142], [6.594, 0.753, 2.887], [4.618, 2.882, 6.655], [5.416, 3.062, 1.862]], "O": [[4.021, 7.396, 10.003], [8.1, 2.05, 6.298], [6.137, 6.401, 8.53], [0.87, 8.11, 0.722], [9.118, 10.438, 1.534], [3.667, 3.12, 3.97], [0.599, 3.4, 2.987], [1.405, 10.284, 2.694], [3.589, 9.023, 1.488], [7.965, 3.164, 0.681], [0.769, 9.186, 5.161], [7.396, 8.752, 3.543], [5.153, 0.85, 0.469], [0.818, 5.147, 1.027], [3.589, 5.967, 7.796], [1.151, 4.726, 7.865], [2.82, 3.504, 1.462], [6.916, 6.685, 6.085], [8.046, 8.42, 7.678], [10.094, 9.822, 9.903], [1.957, 10.549, 0.182], [8.684, 1.467, 9.424], [7.007, 5.441, 1.482], [10.491, 1.805, 4.911], [7.846, 3.67, 3.216], [6.111, 10.253, 5.366], [9.51, 4.997, 6.542], [5.074, 0.868, 8.357], [9.192, 6.461, 3.39], [4.417, 4.954, 10.068], [1.44, 7.015, 3.531], [1.54, 8.971, 8.786], [2.714, 4.657, 5.714], [3.645, 0.853, 2.435], [10.054, 6.524, 8.75], [2.695, 1.86, 8.351], [5.456, 4.745, 5.049], [8.754, 8.048, 0.781], [0.455, 2.457, 0.615], [8.624, 0.12, 4.546], [4.232, 5.439, 2.657], [9.837, 0.265, 7.026], [1.493, 6.817, 6.299], [7.314, 9.817, 10.07], [6.78, 3.267, 8.944], [3.585, 8.595, 5.007], [3.557, 0.29, 6.315]], "Si": [[4.045, 3.856, 2.536], [6.629, 7.612, 7.398], [7.042, 10.269, 4.023], [8.214, 2.99, 9.662], [10.15, 5.057, 8.048], [3.949, 1.513, 7.334], [4.578, 6.203, 9.086], [9.294, 1.109, 5.735], [8.692, 9.569, 0.22], [0.999, 9.252, 10.255], [1.162, 3.618, 1.48], [6.978, 3.869, 1.859], [2.688, 10.326, 1.698], [5.283, 1.262, 2.039], [4.149, 3.857, 5.387], [2.269, 5.555, 7.002]]}}, "structure_relaxed_by_dft": {"cubic_cell_side_angstrom": 10.643, "positions_angstrom": {"Al": [[1.986, 7.883, 4.977], [4.607, 9.442, 6.012]], "La": [[0.044, 5.171, 4.331], [2.057, 1.293, 4.447], [2.725, 6.795, 1.445], [7.261, 0.116, 7.832], [9.228, 1.777, 2.567], [0.333, 1.678, 9.021], [10.432, 8.492, 7.392], [4.78, 9.482, 9.862], [6.67, 6.59, 3.708], [4.468, 2.738, 9.841], [7.064, 4.208, 6.757], [10.011, 8.635, 3.074], [9.247, 5.92, 0.362]], "N": [[5.405, 8.796, 7.539], [9.365, 3.945, 9.033], [6.611, 0.754, 2.873], [4.579, 2.783, 6.583], [5.468, 3.087, 1.861]], "O": [[4.064, 7.332, 10.048], [8.082, 2.063, 6.324], [6.174, 6.397, 8.485], [0.861, 8.177, 0.811], [9.141, 10.424, 1.514], [3.678, 3.214, 3.914], [0.817, 3.17, 3.031], [1.46, 10.412, 2.863], [3.559, 9.047, 1.548], [7.987, 3.181, 0.64], [0.582, 8.951, 5.19], [7.425, 8.781, 3.54], [5.181, 0.878, 0.432], [0.716, 5.152, 1.306], [3.593, 5.869, 7.875], [1.136, 4.647, 7.864], [2.879, 3.654, 1.412], [6.917, 6.714, 6.05], [8.042, 8.443, 7.64], [10.067, 9.777, 9.88], [1.909, 10.589, 0.285], [8.674, 1.424, 9.456], [7.051, 5.454, 1.522], [10.468, 1.879, 4.974], [7.951, 3.616, 3.152], [6.084, 10.221, 5.34], [9.524, 5.046, 6.496], [4.93, 0.798, 8.339], [9.172, 6.47, 3.411], [4.64, 4.892, 10.071], [1.462, 6.959, 3.554], [1.61, 9.02, 8.867], [2.734, 4.623, 5.733], [3.681, 0.911, 2.42], [10.083, 6.48, 8.768], [2.572, 1.831, 8.207], [5.482, 4.749, 5.073], [8.721, 8.026, 0.783], [0.548, 2.561, 0.52], [8.614, 0.163, 4.556], [4.331, 5.524, 2.654], [9.808, 0.271, 7.043], [1.518, 6.77, 6.365], [7.282, 9.783, 10.081], [6.711, 3.117, 8.913], [3.619, 8.423, 5.013], [3.466, 0.254, 6.181]], "Si": [[4.129, 3.951, 2.486], [6.627, 7.634, 7.365], [7.039, 10.285, 4.032], [8.154, 2.935, 9.626], [10.141, 5.039, 8.012], [3.863, 1.428, 7.262], [4.647, 6.157, 9.112], [9.28, 1.135, 5.766], [8.666, 9.547, 0.221], [0.985, 9.297, 10.308], [1.217, 3.619, 1.518], [7.031, 3.882, 1.836], [2.668, 10.359, 1.777], [5.339, 1.289, 1.996], [4.183, 3.861, 5.39], [2.278, 5.5, 7.04]]}}, "run_times": ["a learned potential's quench at 7 K/ps in LAMMPS, 4 melts to a run, 4 runs (399 to 402 atoms): 3,292 to 3,603 s each on 4 vCPUs (AMD EPYC).", "a learned potential's quench of 6 small cells in LAMMPS (78 atoms): 180 s on 4 vCPUs (AMD EPYC).", "r²SCAN relaxation, 6 runs (78 to 83 atoms): 38 to 142 s each on 16 vCPUs (Intel Xeon).", "r²SCAN single point, 6 runs (78 to 83 atoms): 6 to 15 s each on 16 vCPUs (AMD EPYC, Intel Xeon).", "HSE06 single point, 6 runs (78 to 83 atoms): 23 to 36 s each on 16 vCPUs (Intel Xeon)."]}